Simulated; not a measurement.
{"series": "Wet etching by HO₂⁻, as an oxidant, with 3 further water molecules: Ge–GeH₃, with H or F on the centre", "what_changes": "the number of F groups on the centre", "about": "These values are gathered from the members' own records, and the series may have further members that aren't given here. A pair of members is compared in the methods that have both. The methods disagree on it if two put it in opposite orders, each by more than any stated margin, and it's otherwise too close to tell if one is within that margin. Signs are counted likewise. A percentage is null where the mean size is within the margin. Agreement between methods doesn't show that they're right.", "quantities": [{"quantity": "the free-energy barrier at 25 °C, in kJ/mol, as the largest rise from the separate reactants, their complex or an intermediate", "methods_and_checks": ["Each cluster is a free molecule, whose name gives the bond that breaks after a dash, or as atoms 1 and 2 of its SMILES, and one step's rate isn't a film's etch rate. The functionals' values are def2-TZVPD single points by PySCF 2.15.1, in SMD water unless another continuum is named, on B3LYP-D4's structures, which a learned potential proposed, and with B3LYP-D4's vibrations. Any CCSD(T) is Psi4 1.11's DLPNO, with MP2's correction to the basis limit and ωB97M-V's solvation. The separate reactants are the cluster alone, and the etchant with its waters, each at 1 mol/L but for water, which is pure. Every method's barrier is along the path whose top is the lowest found by ωB97M-V, though it may start from a minimum beside that path, and every method's highest free energy is on that same path, which needn't be the lowest by the other methods. These calculations missed their check against measurements. ωB97M-V's barriers are 13 kJ/mol (17%) off on average for molecules in water, and order 49 of 53 clearly different pairs rightly, but its differences are about as far off as the measured ones are large. Against films' etch rates it's 27 kJ/mol (30%) off for Si, Ge and their compounds, and 44 (54%) too low for metals' oxides. It orders only 24 of 35 clear pairs of films rightly, and wrongly makes nitride faster than silica in dilute HF, and Ge slower than Si in H₂O₂.", "In our oxidations by peroxides, ωB97M-V is on average 14 kJ/mol (about 12% of the barrier) above CCSD(T) at 100 highest saddles whose O–O is over 1.7 Å, by up to 49, but on average level with it at 292 shorter ones. So a barrier with a long O–O is probably too high, and its choice between two mechanisms with unlike O–O lengths is unreliable.", "The products' complex is the lowest oxidised form that was found, which may lie further steps beyond the last saddle."], "members": [{"member": "GeH₃–GeH₃", "note": "Oxidation in one step.", "ωB97M-V": 136.0, "PBE0-D3(BJ)": 123.7, "r²SCAN-D4": 92.9, "LC-ωPBE-D3(BJ)": 165.9, "ωB97M-V in C-PCM": 126.9}, {"member": "GeH₂F–GeH₃", "note": "Oxidation in several steps.", "ωB97M-V": 92.2, "PBE0-D3(BJ)": 77.4, "r²SCAN-D4": 40.5, "LC-ωPBE-D3(BJ)": 122.1, "ωB97M-V in C-PCM": 87.3}, {"member": "GeHF₂–GeH₃", "note": "Oxidation in several steps.", "ωB97M-V": 99.3, "PBE0-D3(BJ)": 79.3, "r²SCAN-D4": 60.2, "LC-ωPBE-D3(BJ)": 126.5, "ωB97M-V in C-PCM": 100.4}, {"member": "GeF₃–GeH₃", "note": "Oxidation in several steps. Its record lists a doubt.", "ωB97M-V": 91.4, "PBE0-D3(BJ)": 85.1, "r²SCAN-D4": 80.9, "LC-ωPBE-D3(BJ)": 124.5, "ωB97M-V in C-PCM": 87.1}], "agreement": {"margin": 4.0, "all methods": {"on_each_member's_sign": {"agree": 4, "disagree": 0}, "on_each_pair's_order": {"agree": 3, "disagree": 1, "too_close_to_tell": 2}}, "PBE0-D3(BJ) against ωB97M-V": {"on_each_member's_sign": {"agree": 4, "disagree": 0}, "on_each_pair's_order": {"agree": 3, "disagree": 1, "too_close_to_tell": 2}, "mean_difference": -13.4, "mean_absolute_difference_as_percent_of_the_mean_size": 12.7, "mean_absolute_difference_in_changes_between_members_as_percent_of_their_mean_size": 30.9}, "r²SCAN-D4 against ωB97M-V": {"on_each_member's_sign": {"agree": 4, "disagree": 0}, "on_each_pair's_order": {"agree": 4, "disagree": 1, "too_close_to_tell": 1}, "mean_difference": -36.1, "mean_absolute_difference_as_percent_of_the_mean_size": 34.5, "mean_absolute_difference_in_changes_between_members_as_percent_of_their_mean_size": 90.6}, "LC-ωPBE-D3(BJ) against ωB97M-V": {"on_each_member's_sign": {"agree": 4, "disagree": 0}, "on_each_pair's_order": {"agree": 4, "disagree": 0, "too_close_to_tell": 2}, "mean_difference": 30.0, "mean_absolute_difference_as_percent_of_the_mean_size": 28.7, "mean_absolute_difference_in_changes_between_members_as_percent_of_their_mean_size": 12.6}, "ωB97M-V in C-PCM against ωB97M-V": {"on_each_member's_sign": {"agree": 4, "disagree": 0}, "on_each_pair's_order": {"agree": 5, "disagree": 0, "too_close_to_tell": 1}, "mean_difference": -4.3, "mean_absolute_difference_as_percent_of_the_mean_size": 4.6, "mean_absolute_difference_in_changes_between_members_as_percent_of_their_mean_size": 22.1}}}, {"quantity": "the path's highest free energy above the separate reactants at 25 °C, in kJ/mol", "methods_and_checks": ["Each cluster is a free molecule, whose name gives the bond that breaks after a dash, or as atoms 1 and 2 of its SMILES, and one step's rate isn't a film's etch rate. The functionals' values are def2-TZVPD single points by PySCF 2.15.1, in SMD water unless another continuum is named, on B3LYP-D4's structures, which a learned potential proposed, and with B3LYP-D4's vibrations. Any CCSD(T) is Psi4 1.11's DLPNO, with MP2's correction to the basis limit and ωB97M-V's solvation. The separate reactants are the cluster alone, and the etchant with its waters, each at 1 mol/L but for water, which is pure. Every method's barrier is along the path whose top is the lowest found by ωB97M-V, though it may start from a minimum beside that path, and every method's highest free energy is on that same path, which needn't be the lowest by the other methods. These calculations missed their check against measurements. ωB97M-V's barriers are 13 kJ/mol (17%) off on average for molecules in water, and order 49 of 53 clearly different pairs rightly, but its differences are about as far off as the measured ones are large. Against films' etch rates it's 27 kJ/mol (30%) off for Si, Ge and their compounds, and 44 (54%) too low for metals' oxides. It orders only 24 of 35 clear pairs of films rightly, and wrongly makes nitride faster than silica in dilute HF, and Ge slower than Si in H₂O₂.", "In our oxidations by peroxides, ωB97M-V is on average 14 kJ/mol (about 12% of the barrier) above CCSD(T) at 100 highest saddles whose O–O is over 1.7 Å, by up to 49, but on average level with it at 292 shorter ones. So a barrier with a long O–O is probably too high, and its choice between two mechanisms with unlike O–O lengths is unreliable.", "The products' complex is the lowest oxidised form that was found, which may lie further steps beyond the last saddle."], "members": [{"member": "GeH₃–GeH₃", "ωB97M-V": 136.0, "PBE0-D3(BJ)": 123.7, "r²SCAN-D4": 92.9, "LC-ωPBE-D3(BJ)": 165.9, "ωB97M-V in C-PCM": 126.9}, {"member": "GeH₂F–GeH₃", "ωB97M-V": 92.2, "PBE0-D3(BJ)": 77.4, "r²SCAN-D4": 39.2, "LC-ωPBE-D3(BJ)": 122.1, "ωB97M-V in C-PCM": 78.7}, {"member": "GeHF₂–GeH₃", "ωB97M-V": 73.7, "PBE0-D3(BJ)": 56.0, "r²SCAN-D4": 31.7, "LC-ωPBE-D3(BJ)": 104.1, "ωB97M-V in C-PCM": 57.4}, {"member": "GeF₃–GeH₃", "ωB97M-V": 37.3, "PBE0-D3(BJ)": 44.0, "r²SCAN-D4": 32.4, "LC-ωPBE-D3(BJ)": 82.9, "ωB97M-V in C-PCM": 31.1}], "agreement": {"margin": 4.0, "all methods": {"on_each_member's_sign": {"agree": 4, "disagree": 0}, "on_each_pair's_order": {"agree": 5, "disagree": 0, "too_close_to_tell": 1}}, "PBE0-D3(BJ) against ωB97M-V": {"on_each_member's_sign": {"agree": 4, "disagree": 0}, "on_each_pair's_order": {"agree": 6, "disagree": 0}, "mean_difference": -9.52, "mean_absolute_difference_as_percent_of_the_mean_size": 15.2, "mean_absolute_difference_in_changes_between_members_as_percent_of_their_mean_size": 24.1}, "r²SCAN-D4 against ωB97M-V": {"on_each_member's_sign": {"agree": 4, "disagree": 0}, "on_each_pair's_order": {"agree": 5, "disagree": 0, "too_close_to_tell": 1}, "mean_difference": -35.8, "mean_absolute_difference_as_percent_of_the_mean_size": 42.2, "mean_absolute_difference_in_changes_between_members_as_percent_of_their_mean_size": 46.2}, "LC-ωPBE-D3(BJ) against ωB97M-V": {"on_each_member's_sign": {"agree": 4, "disagree": 0}, "on_each_pair's_order": {"agree": 6, "disagree": 0}, "mean_difference": 34.0, "mean_absolute_difference_as_percent_of_the_mean_size": 40.0, "mean_absolute_difference_in_changes_between_members_as_percent_of_their_mean_size": 15.1}, "ωB97M-V in C-PCM against ωB97M-V": {"on_each_member's_sign": {"agree": 4, "disagree": 0}, "on_each_pair's_order": {"agree": 6, "disagree": 0}, "mean_difference": -11.3, "mean_absolute_difference_as_percent_of_the_mean_size": 13.3, "mean_absolute_difference_in_changes_between_members_as_percent_of_their_mean_size": 11.0}}}]}